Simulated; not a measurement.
{"formula": "La4Pt3Ga16", "space_group": "P4/mmm", "property": "orbital make-up of the electronic states", "method": {"name": "r²SCAN, with Löwdin's projections of the states", "program": "our DFT code", "known_error": "In our tests on 61 crystals, our DFT code and VASP agreed within 0.05 eV on a centre and 1 point on a share nine times in ten, but another choice of orbitals often changes a share by 10 to 60% of itself, and typically moves a centre by 0.1 eV, or by 0.3 for an early metal's d and 0.7 for a metal's p."}, "notes": ["Our DFT code projects the states on free atoms' orbitals, made orthogonal by Löwdin's method, and our own script averages over energy, so counts and shares are approximate.", "A shell's centre is the mean energy of the middle 80% of its filled states, over all its element's atoms, and its marks are the means around their 10% and 90% points. Its count includes its share of the bonds, so a formally empty shell has one too.", "Energies are from the Fermi level, and states are counted down to −12 eV, or −17 for La 5d, Ga 4s and Ga 4p. A shell may have gaps between its marks, so its centre is a mean and needn't be a level. Weight in a distant band can pull a mark far out, and the centre too.", "Densities of states are of both spins, and are converged to about 5%, except beside narrow peaks and in dips. Those at the Fermi level are averaged over about 0.1 eV, so beside a steep edge they take in its tail.", "The rest of the states lies in shells that aren't named, such as most elements' outer s, or in no orbital, as between the atoms. Most metals' empty p shells aren't projected on, so their neighbours' counts and shares take in part of that weight.", "The d shell of La is wide enough to take in part of the neighbours' states, so its weight in the filled states and at the Fermi level can be too high.", "The f shell of La is empty in the free atom, so its count is mixed in from other states, and its weight in the filled states and at the Fermi level depends much on the projection.", "These states are calculated without spin–orbit coupling, which would split Pt 5d."], "values": {"filled_shells": {"La 5d": {"electrons_per_atom": 2.4, "centre_eV": -3.0, "lower_mark_eV": -7.2, "upper_mark_eV": -0.8}, "La 4f": {"electrons_per_atom": 0.2, "centre_eV": -1.59, "lower_mark_eV": -5.0, "upper_mark_eV": -0.2}, "Pt 5d": {"electrons_per_atom": 8.9, "centre_eV": -4.22, "lower_mark_eV": -6.0, "upper_mark_eV": -2.6}, "Ga 4s": {"electrons_per_atom": 1.1, "centre_eV": -6.43, "lower_mark_eV": -9.3, "upper_mark_eV": -2.5}, "Ga 4p": {"electrons_per_atom": 1.9, "centre_eV": -3.38, "lower_mark_eV": -7.9, "upper_mark_eV": -0.9}}, "states_at_the_fermi_level_per_eV_per_atom": 0.27, "mean_states_per_eV_per_atom_in_ranges_from_the_fermi_level": {"−1.5 to 0 eV": 0.35, "−0.3 to 0 eV": 0.27, "0 to 0.3 eV": 0.32, "0 to 1.5 eV": 0.42}, "shares_at_the_fermi_level_percent": {"Ga 4p": 45, "La 5d": 19, "Ga 4s": 15, "Pt 5d": 9, "La 4f": 8, "the rest": 4}, "states_at_the_fermi_level_per_eV_per_atom_of_its_element": {"La 5d": 0.3, "La 4f": 0.12, "Pt 5d": 0.19, "Ga 4s": 0.06, "Ga 4p": 0.18}}, "structure": {"cell": {"a": 6.313, "c": 11.357}, "sites": [["La", "4i", 0, 0.5, 0.1935], ["Pt", "1a", 0, 0, 0], ["Pt", "2e", 0, 0.5, 0.5], ["Ga", "2g", 0, 0, 0.2339], ["Ga", "2h", 0.5, 0.5, 0.1999], ["Ga", "4j", 0.2927, 0.2927, 0], ["Ga", "8r", 0.2517, 0.2517, 0.3817]], "relaxed_in": "r²SCAN", "starting_structure": "a guess, made by putting other elements into a known structure and scaling its cell"}, "ground_state": {"method": "r²SCAN", "program": "our DFT code", "energy_above_hull_meV_per_atom": 67, "magnetic_order": "none"}, "notes_on_the_results": {"notes": ["Within 1.5 eV of the Fermi level the density of states, per eV and atom and averaged over about 0.1 eV, is highest (0.56) at +0.90 eV. Within 1.5 eV of the Fermi level it is lowest (0.19) at −0.45 eV."]}, "run_times": {"this_property": ["Our DFT code, r²SCAN single point with density of states (23 atoms, 108 k-points, 726-point k-mesh for the density of states): 33 s on 16 vCPUs (AMD EPYC)."]}}